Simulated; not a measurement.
{"property": "local vibrational modes of a defect", "host": "zinc-blende InP", "formula": "InP", "defect": "C on a site of P paired with a vacancy of P", "symbol": "C_P–v_P", "charge": "+2", "space_group_of_the_host": "F-43m", "series": ["Local modes of C on a site of P paired with another defect, in zinc-blende InP", "Local modes of C_P–v_P in zinc-blende InP, by charge", "Local modes of C_P–v_P(+2) across hosts"], "method": "Every value is calculated by DFT, and not measured, in the plane-wave PAW program VASP 6.6.1, and is in the meta-GGA r²SCAN unless it's under another method's name. The cell has 64 sites, on the lattice of r²SCAN in our DFT code, with a shifted 2×2×2 k-mesh, a cutoff of 500 eV and the PAW files C_GW_new, In_d and P_GW. Its charge has a uniform background, and its forces no correction for that. Each run began with a rough one in PBEsol, from neutral atoms, whose mismatch in charge can set off a BRMIX warning there. The form and spin that it starts from were the lowest at this charge in HSE06, in a search of many sites, shapes and spins in our DFT code, on an earlier build, in which this charge is stable for some Fermi levels. That leaves out states whose carrier spreads into the host's bands. Such a search misses a lower form in about 4% of cases. r²SCAN relaxed that start, and moved the light atom (C#1) by ±0.02 Å along three axes. The other force constants began as the perfect supercell's in r²SCAN, with guessed springs for new bonds. Those that a local mode needs were then calculated, by further moves along it, until at least 95% of it lay along calculated moves. That analysis is by our own code. To compare methods, r²SCAN, the screened hybrid HSE06 and the GGAs PBEsol and RPBE were each set to relax the defect in a cell of 64 sites with one k-point, and to move it there along the highest of those modes, up to three (only the highest of a degenerate set), allowing for a small change in their shape. All keep that one lattice. Each method's own would change its values. There is no dispersion term, spin–orbit coupling, temperature or zero-point expansion of the lattice.", "lab_check": "For modes of heavier atoms, r²SCAN passed a check against 45 measured lines in semiconductors, with none in an oxide. It found no mode for one. Its harmonic values of the rest were 2.0% off on average and 9% at worst, and its changes between defects in one host were 8% off, with the right sign in 269 of the 270 that were over 3%. HSE06 was about 2% off, and PBEsol and RPBE 3 to 4% too low. Over both H and heavier atoms, 45 isotope shifts were 4.6% off. Most of the measured lines were read in abstracts, reviews and tables, and no mode in a gap of the host's bands was among them.", "known_error": "No larger cell was tried in this host. In silicon, a cell of this size with this k-mesh mostly gave wavenumbers up to 3% lower than one of 216 sites, and another structure for H beside Pt or Ag. Harder PAW files at 950 eV changed 115 defects' modes by 0.5% on average and 7% at most. Moving every atom changed three defects' by at most 0.2%. A mode near a band's edge can count as local in one cell and not in another, and one can be missed if it's weakly localised, above all in a gap, or if it lies mostly on a displaced neighbour. Under 1,000 cm⁻¹ HSE06's values, which come from its forces, are now and then rough. ", "definitions": "A local mode here lies outside the perfect crystal's phonon bands (over 1% above their top, or in a gap and 2.5% clear of them), and has at least 30% of its kinetic energy on the light atoms and their neighbours. The defect's other atoms may have modes of their own, which are given apart, and only where they were calculated and lie over 2% above the bands. The point group is that of the atoms within about 3 Å of the defect, to 0.05 Å. Modes that it makes degenerate are given as one, at their mean, since the cell's shape and its k-points can split them, and can lower the point group too. Wavenumbers are harmonic unless they're called anharmonic, and are for each element's commonest isotope. Whether a mode shows in infrared absorption or Raman scattering isn't calculated. A light atom's force constants and own wavenumbers are with every other atom held, along its three principal axes, and aren't lines of a spectrum. Its quartiles are those of the wavenumbers among which its kinetic energy along that axis is shared once all atoms move. Inside the host's bands these are rough, since they rest mostly on the perfect crystal's force constants, and are no sharp lines. A small v is a vacancy.", "structure_in_r²SCAN": {"shape": "One C lies on a 4-fold site of P, with 4 In at 2.16 to 2.27 Å. A 4-fold site of P is empty, 4.26 Å from the C. Of the host's other atoms, these have drawn together: In–In from 4.18 to 3.36 Å.", "point_group": "Cs", "atoms_Å": {"C#1": "0.000 0.000 0.000", "In#2": "1.549 1.066 -1.066", "In#3": "-1.259 1.320 1.276", "In#4": "-1.259 -1.276 -1.320", "In#5": "1.316 -1.304 1.305"}, "largest_force_left_eV/Å": 0.007}, "electrons_in_r²SCAN": {"net_spin_μB": 0, "least_gap_within_one_spin_at_the_k_point_eV": 1.36, "energies_of_other_net_spins_above_it_unrelaxed_with_64_sites_and_one_k_point_eV": {"2 μB": 1.31}}, "top_of_the_host's_phonon_bands_in_r²SCAN": "341 cm⁻¹, from the force constants of a perfect cell of 216 sites. Those lack the long-range field of the longest longitudinal optical waves, which may lie higher, or in a gap. Without that field a gap among the optical bands can also close, and a mode in it then isn't listed.", "local_modes": [{"r²SCAN_wavenumber_cm⁻¹": 582, "degeneracy": 1, "lies": "70% above the host's phonon bands", "motion": "It mainly stretches In#2–C#1.", "shares_of_its_kinetic_energy": {"C#1": 0.95, "In#2": 0.03}, "moves_for_a_longest_of_1": {"C#1": "-0.92 -0.27 0.28", "In#2": "0.05 0.03 -0.03"}, "changes_of_bonds_with_those_moves": {"C#1–In#2": 0.99, "C#1–In#3": -0.54, "C#1–In#4": -0.54, "C#1–In#5": 0.22}, "direction_of_C#1's_move": "23° from a ⟨100⟩ direction", "isotopes_in_r²SCAN": [{"change": "¹³C in place of ¹²C at C#1", "wavenumber_cm⁻¹": 560, "shift_cm⁻¹": -21.7}], "by_method_with_64_sites_and_one_k_point_cm⁻¹": {"r²SCAN": 586, "HSE06": 596, "PBEsol": 576, "RPBE": 582}, "methods'_range_as_%_of_their_mean": 3.4}, {"r²SCAN_wavenumber_cm⁻¹": 539, "degeneracy": 1, "lies": "58% above the host's phonon bands", "shares_of_its_kinetic_energy": {"C#1": 0.95, "In#3": 0.02, "In#4": 0.02}, "moves_for_a_longest_of_1": {"C#1": "0.00 0.71 0.71"}, "changes_of_bonds_with_those_moves": {"C#1–In#3": -0.87, "C#1–In#4": 0.87}, "direction_of_C#1's_move": "0° from a ⟨110⟩ direction", "isotopes_in_r²SCAN": [{"change": "¹³C in place of ¹²C at C#1", "wavenumber_cm⁻¹": 519, "shift_cm⁻¹": -20.1}], "by_method_with_64_sites_and_one_k_point_cm⁻¹": {"r²SCAN": 544, "HSE06": 554, "PBEsol": 533, "RPBE": 545}, "methods'_range_as_%_of_their_mean": 3.9}, {"r²SCAN_wavenumber_cm⁻¹": 472, "degeneracy": 1, "lies": "38% above the host's phonon bands", "motion": "It mainly stretches In#5–C#1.", "shares_of_its_kinetic_energy": {"C#1": 0.94, "In#5": 0.03}, "moves_for_a_longest_of_1": {"C#1": "-0.40 0.65 -0.65", "In#5": "0.03 -0.03 0.03"}, "changes_of_bonds_with_those_moves": {"C#1–In#2": -0.39, "C#1–In#3": -0.26, "C#1–In#4": -0.25, "C#1–In#5": 1.03}, "direction_of_C#1's_move": "12° from a ⟨111⟩ direction", "isotopes_in_r²SCAN": [{"change": "¹³C in place of ¹²C at C#1", "wavenumber_cm⁻¹": 455, "shift_cm⁻¹": -17.5}], "by_method_with_64_sites_and_one_k_point_cm⁻¹": {"r²SCAN": 469, "HSE06": 473, "PBEsol": 456, "RPBE": 462}, "methods'_range_as_%_of_their_mean": 3.5}], "light_atoms_in_r²SCAN": [{"atom": "C#1", "neighbours_Å": {"In#2": 2.162, "In#3": 2.226, "In#4": 2.226, "In#5": 2.266}, "principal_axes": [{"axis": "-0.92 -0.27 0.27", "force_constant_eV/Å²": 14.2, "own_wavenumber_cm⁻¹": 568, "quartiles_cm⁻¹": [580, 580, 580]}, {"axis": "0.00 0.71 0.71", "force_constant_eV/Å²": 12.2, "own_wavenumber_cm⁻¹": 527, "quartiles_cm⁻¹": [540, 540, 540]}, {"axis": "-0.38 0.65 -0.65", "force_constant_eV/Å²": 9.35, "own_wavenumber_cm⁻¹": 460, "quartiles_cm⁻¹": [470, 470, 470]}]}], "bonds_by_method_with_64_sites_and_one_k_point_Å": {"mean from C#1 to In#2, In#3 and In#4": {"r²SCAN": 2.205, "HSE06": 2.201, "PBEsol": 2.201, "RPBE": 2.206}}, "host_crystal": {"primitive_cell_Å": ["2.9534 -2.9534 0.0000", "-2.9534 0.0000 -2.9533", "2.9534 2.9534 0.0000"], "supercell_matrices": {"64 sites": [[-2, -4, -2], [-2, 0, 2], [-2, 0, -2]]}}, "run_times": ["r²SCAN relaxation, force constants and local modes, in VASP, in the small cell, on a 2×2×2 k-mesh (63 atoms): 6,724 s on 32 vCPUs (Intel Xeon).", "r²SCAN relaxation and displacements, in VASP, in the small cell (63 atoms): 1,225 s on 16 vCPUs (AMD EPYC).", "HSE06 relaxation and displacements, in VASP, in the small cell (63 atoms): 2,794 s on 32 vCPUs (AMD EPYC).", "PBEsol relaxation and displacements, in VASP, in the small cell (63 atoms): 662 s on 16 vCPUs (Intel Xeon).", "RPBE relaxation and displacements, in VASP, in the small cell (63 atoms): 680 s on 16 vCPUs (AMD EPYC).", "r²SCAN single point at another spin, in VASP, in the small cell (63 atoms): 307 s on 16 vCPUs (Intel Xeon)."]}